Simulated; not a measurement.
{"series": "Local modes of Al_Zr–C_O(+3) across hosts", "what_changes": "the host", "about": "These values are gathered from the members' own records, and the series may have further members that aren't given here. A pair of members is compared in the methods that have both. The methods disagree on it if two put it in opposite orders, each by more than any stated margin, and it's otherwise too close to tell if one is within that margin. Signs are counted likewise. A percentage is null where the mean size is within the margin. Agreement between methods doesn't show that they're right.", "quantities": [{"quantity": "the harmonic wavenumber of the highest local vibrational mode of the defect's light atoms and their neighbours, in cm⁻¹", "methods_and_checks": ["Plane-wave PAW DFT in VASP, by finite displacements, in cells of 64 to 224 sites. Each method relaxes the defect itself, on one fixed lattice. A mode counts as local only outside the host's phonon bands, so a defect with none may still vibrate faster than one whose mode lies in a gap between them. Another method's value is for the mode that is highest in r²SCAN, though it may not be that method's own highest. It's r²SCAN's value times their ratio, which may be from a smaller cell or fewer k-points. A small v is a vacancy. For modes of heavier atoms, r²SCAN passed a check against 45 measured lines in semiconductors, with none in an oxide. It found no mode for one. Its harmonic values of the rest were 2.0% off on average and 9% at worst, and its changes between defects in one host were 8% off, with the right sign in 269 of the 270 that were over 3%. HSE06 was about 2% off, and PBEsol and RPBE 3 to 4% too low."], "members": [{"member": "Hf₀.₅Zr₀.₅O₂ in hafnia's polar orthorhombic form, with Hf and Zr in alternate (001) planes", "note": "In r²SCAN it lies 73% above the host's phonon bands. The light atom with the largest share is C (61%), which is nearest to O at 1.29 Å and O at 1.31 Å.", "r²SCAN": 1360.0, "HSE06": 1415.0, "PBEsol": 1334.0, "RPBE": 1334.0}, {"member": "monoclinic ZrO₂", "note": "In r²SCAN it lies 83% above the host's phonon bands. The light atom with the largest share is C (61%), which is nearest to O at 1.27 Å and O at 1.31 Å.", "r²SCAN": 1474.0, "HSE06": 1525.0, "PBEsol": 1446.0, "RPBE": 1447.0}], "agreement": {"margin": 10.0, "all methods": {"on_each_member's_sign": {"agree": 2, "disagree": 0}, "on_each_pair's_order": {"agree": 1, "disagree": 0}}, "HSE06 against r²SCAN": {"on_each_member's_sign": {"agree": 2, "disagree": 0}, "on_each_pair's_order": {"agree": 1, "disagree": 0}, "mean_difference": 53.0, "mean_absolute_difference_as_percent_of_the_mean_size": 3.7, "mean_absolute_difference_in_changes_between_members_as_percent_of_their_mean_size": 3.5}, "PBEsol against r²SCAN": {"on_each_member's_sign": {"agree": 2, "disagree": 0}, "on_each_pair's_order": {"agree": 1, "disagree": 0}, "mean_difference": -27.0, "mean_absolute_difference_as_percent_of_the_mean_size": 1.9, "mean_absolute_difference_in_changes_between_members_as_percent_of_their_mean_size": 1.8}, "RPBE against r²SCAN": {"on_each_member's_sign": {"agree": 2, "disagree": 0}, "on_each_pair's_order": {"agree": 1, "disagree": 0}, "mean_difference": -26.5, "mean_absolute_difference_as_percent_of_the_mean_size": 1.9, "mean_absolute_difference_in_changes_between_members_as_percent_of_their_mean_size": 0.9}}}]}